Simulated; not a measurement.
{"series": "Adsorption of the compounds SiX4 on W(110), with half a layer of O in threefold hollows (2×1)", "what_changes": "the ligands", "about": "These values are gathered from the members' own records, and the series may have further members that aren't given here. A pair of members is compared in the methods that have both. The methods disagree on it if two put it in opposite orders, each by more than any stated margin, and it's otherwise too close to tell if one is within that margin. Signs are counted likewise. A percentage is null where the mean size is within the margin. Agreement between methods doesn't show that they're right.", "quantities": [{"quantity": "adsorption energy, in eV", "methods_and_checks": ["Plane-wave PAW DFT, with one adsorbate in a periodic slab's cell. A learned potential proposed the poses, r²SCAN+rVV10 relaxed the best, and the other functionals took its lowest structure, which they relaxed again on metals and left as it was elsewhere, so another form may be lower in them. Each value is for the lowest structure found in which the adsorbate stays whole, counted from the clean slab and the free adsorbate, and is negative for binding. A member that reacted in every start, or in effect in its lowest structure, is missing. Reactions weren't searched for and no barrier was calculated, so a member with no remark on a lower product may be only metastable too. Members can also differ in their cell, as each one's coverage shows, and unlike surfaces in their slab's thickness and in how fully they're ended."], "members": [{"member": "SiF4", "note": "0.9 per nm²; no bond to the surface; its class is unchecked against measurements", "r²SCAN+rVV10": -0.38, "rev-vdW-DF2": -0.26, "vdW-DF2": -0.3}, {"member": "SiCl4", "note": "0.9 per nm²; no bond to the surface; the search also met a lower product of a reaction, at -1.70 eV in r²SCAN+rVV10; its class is unchecked against measurements", "r²SCAN+rVV10": -0.52, "rev-vdW-DF2": -0.42, "vdW-DF2": -0.41}, {"member": "SiMe4", "note": "0.9 per nm²; no bond to the surface; its class is unchecked against measurements", "r²SCAN+rVV10": -0.5, "rev-vdW-DF2": -0.42, "vdW-DF2": -0.4}, {"member": "Si(OEt)4", "note": "0.9 per nm²; O bonded to the surface's W at 2.52 Å; its class is unchecked against measurements", "r²SCAN+rVV10": -1.56, "rev-vdW-DF2": -1.26, "vdW-DF2": -1.11}], "agreement": {"margin": 0.05, "all methods": {"on_each_member's_sign": {"agree": 4, "disagree": 0}, "on_each_pair's_order": {"agree": 5, "disagree": 0, "too_close_to_tell": 1}}, "rev-vdW-DF2 against r²SCAN+rVV10": {"on_each_member's_sign": {"agree": 4, "disagree": 0}, "on_each_pair's_order": {"agree": 5, "disagree": 0, "too_close_to_tell": 1}, "mean_difference": 0.15, "mean_absolute_difference_as_percent_of_the_mean_size": 20.3, "mean_absolute_difference_in_changes_between_members_as_percent_of_their_mean_size": 19.1}, "vdW-DF2 against r²SCAN+rVV10": {"on_each_member's_sign": {"agree": 4, "disagree": 0}, "on_each_pair's_order": {"agree": 5, "disagree": 0, "too_close_to_tell": 1}, "mean_difference": 0.185, "mean_absolute_difference_as_percent_of_the_mean_size": 25.0, "mean_absolute_difference_in_changes_between_members_as_percent_of_their_mean_size": 31.5}}}]}